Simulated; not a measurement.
{"formula": "MgMnGa4Se8", "space_group": "C2", "property": "effective masses", "method": {"name": "r²SCAN+rVV10 without spin–orbit coupling or phonons, as the bare bands' conductivity masses, averaged over each edge's carriers at 300 K", "program": "The DFT code and BoltzTraP2 26.3.1", "known_error": "We have no test on magnets, whose masses depend strongly on the functional."}, "notes": ["A carrier's mass is the harmonic mean over directions.", "The distance to the next band is the least at one k-point, among the states within 0.1 eV of the edge.", "The masses are averaged over magnetic domains.", "The moments are held in their order, which a real crystal may have lost at 300 K. Another order, even of nearly the same energy, can halve or double a heavy mass.", "The remaining notes are on the crystal's structure and ground state.", "Without a U, the gap in r²SCAN+rVV10 of a compound with moments on an open d shell can be several times too narrow.", "r²SCAN+rVV10 can choose the wrong magnetic order, or give one to a crystal that really has none."], "values": {"electron_mass_mₑ": 0.3, "electron_masses_by_direction_mₑ": {"at 7° from [101]": 0.28, "at 7° from [10−1]": 0.29, "along b": 0.33}, "electron_density_of_states_mass_mₑ": 0.27, "effective_density_of_conduction_states_at_300_K_per_cm3": 3.6e+18, "distance_to_the_next_conduction_band_of_its_spin_eV": 0.27, "hole_mass_mₑ": 2.9, "hole_masses_by_direction_mₑ": {"along b": 2.1, "at 9° from [10−1]": 3.0, "at 9° from [101]": 4.3}, "hole_density_of_states_mass_mₑ": 4.4, "effective_density_of_valence_states_at_300_K_per_cm3": 2.3e+20, "distance_to_the_next_valence_band_of_its_spin_eV": 0.05}, "structure": {"cell": {"a": 8.037, "b": 10.772, "c": 8.038, "beta": 90}, "sites": [["Mg", "2a", 0, 0, 0], ["Mn", "2b", 0, 0.499, 0.5], ["Ga", "2a", 0, 0.4986, 0], ["Ga", "2b", 0, 1.0004, 0.5], ["Ga", "4c", 0.2504, 0.7496, 0.2517], ["Se", "4c", 0.0088, 0.1361, 0.2621], ["Se", "4c", 0.0072, 0.6333, 0.7592], ["Se", "4c", 0.2387, 0.3631, 0.0074], ["Se", "4c", 0.2401, 0.8657, 0.5088]], "relaxed_in": "r²SCAN+rVV10", "starting_structure": "a guess, made by putting other elements into another crystal's structure, and relaxing or resizing it with learned potentials"}, "ground_state": {"method": "r²SCAN+rVV10", "program": "dft", "energy_above_hull_meV_per_atom": 0, "magnetic_order": "antiferromagnetic"}, "notes_on_the_results": {"notes": ["The magnetic cell is twice as large as the crystal's primitive cell. That folds the bands, so the next band can be the same one, brought from another wavevector."]}, "run_times": {"this_property": ["r²SCAN+rVV10 single point with band energies, 6 runs (28 atoms, 64 k-points, spin-polarised): from 2.5 min (bands at 43 k-points) to 9.7 min (bands at 320 k-points) on 16 vCPUs (AMD EPYC), summing to 40 min.", "BoltzTraP2, band interpolation and Boltzmann transport (28 atoms, 18 bands, 669 irreducible k-points): 30 s on 4 vCPUs (Intel Xeon).", "Together these used 11 vCPU-hours."]}}